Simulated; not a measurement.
{"title": "Diffusion of Rh through TiB₂, as an interstitial", "series": ["Guests in TiB₂, between the sites", "Rh in conducting borides, oxides and phosphides, between the sites"], "method": "Plane-wave PAW DFT in our DFT code, in a neutral periodic cell of the ideal crystal, of fixed size, at 0 K, with no zero-point energy or spin–orbit coupling. The learned potential PET-OMat-S 1.0 proposed starting structures, and gives none of the values. r²SCAN relaxed them with quicker settings: a 2×2×2 k-mesh, a smearing of 0.2 eV, coarser grids, larger cores for a host's late metals, and plane waves that fade out around 390 eV. r²SCAN's energies are single points at those structures, on a 6×6×5 mesh (interpolated from a coarser one) with that cutoff at 450 eV and a search for lower electronic and magnetic states, and are extrapolated from a smearing of 0.1 eV to none. PBEsol, RPBE and optB86b-vdW gave single points on the coarse mesh, with spin only where r²SCAN has moments and with those structures stretched to each one's own lattice, and take r²SCAN's correction for the mesh.", "search": "The potential found 13 forms and tried 72 paths between them. r²SCAN then made 21 relaxations, screened the saddles that could matter by single points, and made 13 climbing-image elastic bands, from bent starts. No saddle's vibrations were calculated. The search lets the guest push out a host atom that stays near, but adds no other defect to the ideal crystal. This is diffusion through the perfect lattice, while in a real film grain boundaries are often much faster.", "definitions": "The migration barrier is the highest saddle of the lowest path found on which the guest can travel without end, over the defect's lowest form. The highest saddle over the guest's own element is the solution energy plus the barrier. The guest comes from face-centred cubic Rh. A relaxation volume is by how much the defect would swell the crystal at a fixed shape (which the bulk modulus also assumes), and directions are on the conventional cell's three axes.", "known_errors": "Interstitials' barriers in compounds haven't been checked against measurements. In tests, a final mesh 1.6 times as dense moved 9 barriers by 0.01 eV on average (0.4% of their size, and 0.03 eV at most), and 21 vacancies' formation energies by 0.03 eV on average (1.4% of their size, and 0.13 eV at most). Cells of twice the size moved 14 barriers by 0.09 eV on average (3.0% of their size, and 0.39 eV at most), and 12 vacancies' formation energies by 0.07 eV on average (2.3% of their size, and 0.29 eV at most). VASP in our DFT code's place moved 7 barriers by 0.01 eV on average (0.3% of their size, and 0.02 eV at most), and 4 vacancies' formation energies by 0.01 eV on average (0.3% of their size, and 0.02 eV at most). The search can miss a lower path or form. Of 53 routes that a test searched again, twice as hard and with other potentials, 4 ended with a saddle or a resting form over 0.1 eV lower, and 2 with one that much higher, by up to 23% of the barrier. ", "host": {"name": "TiB₂", "structure": "AlB₂ type", "space_group": "P6/mmm (191)", "r²SCAN lattice constants, Å": [3.025, 3.025, 3.222], "r²SCAN bulk modulus, GPa": 263, "supercell": "192 sites, at least 12.1 Å from their images", "formation energy, eV per atom": {"r²SCAN": -1.12, "PBEsol": -1.13, "RPBE": -1.04, "optB86b-vdW": -1.1}, "r²SCAN mean Bader charges, e": {"Ti": 1.54, "B": -0.77}, "r²SCAN chemical potentials, in eV from the pure elements'": {"Ti-rich": {"Ti": 0.0, "B": -1.68}, "B-rich": {"Ti": -3.36, "B": 0.0}}}, "values": {"migration barrier, eV": {"r²SCAN": 0.74, "PBEsol": 0.83, "RPBE": 0.79, "optB86b-vdW": 0.73}, "solution energy, eV": {"r²SCAN": 9.64, "PBEsol": 9.62, "RPBE": 9.25, "optB86b-vdW": 9.51}, "highest saddle over the guest's own element, eV": {"r²SCAN": 10.39, "PBEsol": 10.45, "RPBE": 10.04, "optB86b-vdW": 10.24}, "directions": "That barrier is for travel within the (0 0 1) plane or any equivalent.", "migration barrier in all three dimensions, eV": {"r²SCAN": 2.3, "PBEsol": 2.23, "RPBE": 2.2, "optB86b-vdW": 2.19}, "with the guest never resting on a host atom's site": {"lowest such form over the lowest of all, eV": {"r²SCAN": 0.41, "PBEsol": 0.5, "RPBE": 0.47, "optB86b-vdW": 0.41}, "migration barrier from that form, eV": {"r²SCAN": 0.34, "PBEsol": 0.33, "RPBE": 0.32, "optB86b-vdW": 0.32}}, "agreement": "r²SCAN, PBEsol, RPBE and optB86b-vdW put the migration barrier from 0.73 to 0.83 eV, a spread of 14% of r²SCAN's value."}, "rates": {"about": "Each is log₁₀ of a rate in s⁻¹, as ν exp(−E/kT) with that functional's energy. ν is 2.6 THz, the frequency in a sine-shaped well of the limiting hop's r²SCAN height, length and mass. That leaves out the entropy and the number of equivalent hops, which can add two or more decades, and an error of 0.1 eV is 0.75 decades at 400 °C.", "one interstitial's passages over the highest saddle": {"100 °C": {"r²SCAN": 2.4, "PBEsol": 1.2, "RPBE": 1.7, "optB86b-vdW": 2.5}, "400 °C": {"r²SCAN": 6.8, "PBEsol": 6.2, "RPBE": 6.5, "optB86b-vdW": 6.9}, "800 °C": {"r²SCAN": 8.9, "PBEsol": 8.5, "RPBE": 8.7, "optB86b-vdW": 9.0}}}, "the lowest form, in r²SCAN": {"form": "The guest is on a site of B, 0.06 Å from its centre. An atom of B (2.0 Å from the guest) lies off the sites, 1.69 Å from an atom of B.", "guest's nearest atoms' distances, Å": {"B": [1.95, 1.97, 1.97, 1.99], "Ti": [2.46, 2.51, 2.51, 2.52]}, "guest's Bader charge, e": -1.23, "guest's Bader volume, Å³": 14.7, "guest's moment, μB": 0.0, "relaxation volume, Å³": 24.5, "atoms around the guest (x y z from it, Å)": "B 1.69 0.98 0.06; B -1.70 0.99 0.07; B 0.01 -1.97 0.07; B 1.03 0.60 -1.59; Ti -1.61 -0.93 -1.62; Ti 1.56 -0.93 1.73; Ti -0.02 1.82 1.73; Ti -1.59 -0.92 1.72; Ti 1.69 -1.21 -1.60; Ti -0.20 2.07 -1.61; B -1.54 -2.67 0.06; B -3.08 0.00 0.06; B 1.51 2.69 0.09; B 3.09 -0.03 0.09; B 0.01 0.00 -3.09; B 1.53 -2.71 0.10; B -1.58 2.68 0.10; B -0.02 -0.01 3.27"}, "the highest saddle, in r²SCAN": {"on a hop in which": "the guest moves 1.52 Å", "guest's nearest atoms' distances, Å": {"B": [1.95, 1.95, 2.24, 2.24], "Ti": [2.05, 2.05]}, "guest's Bader charge, e": -0.77, "guest's Bader volume, Å³": 13.2, "guest's moment, μB": 0.0, "relaxation volume, Å³": 24.0, "atoms around the guest (x y z from it, Å)": "B 0.88 0.51 1.67; B -0.88 -0.51 1.67; Ti -1.00 1.73 -0.47; Ti 1.00 -1.73 -0.47; B -0.78 -0.45 -2.05; B 0.78 0.45 -2.05; Ti -2.29 -1.32 -0.34; Ti 2.29 1.32 -0.34; B -2.29 0.45 1.34; B -0.75 -2.21 1.34; B 2.29 -0.45 1.34; B 0.75 2.21 1.34; B -0.74 -2.22 -2.00; B -2.29 0.47 -2.00; B 0.74 2.22 -2.00; B 2.29 -0.47 -2.00; Ti 0.77 -1.33 2.96; Ti -0.77 1.33 2.96; B 0.77 -3.09 1.32; B -0.77 3.09 1.32; B -2.29 2.21 1.32; B 2.29 -2.21 1.32"}, "path": {"about": "Energies here are r²SCAN's with the quicker settings, over form A, which is the lowest with the final ones. These hops can be repeated without end, and each round advances the guest by 1.51 Å along [1 0 0] on average.", "forms": {"A": {"energy, eV": 0.0, "form": "The guest is on a site of B, 0.06 Å from its centre. An atom of B (2.0 Å from the guest) lies off the sites, 1.69 Å from an atom of B."}, "B": {"energy, eV": 0.45, "form": "The guest lies off the sites, 1.39 Å from the nearest."}}, "hops": [{"from": "B", "to": "B", "in which": "the guest moves 1.52 Å", "top, eV": 0.79}]}, "run_times": ["r²SCAN relaxation of the perfect supercell, in our DFT code (192 atoms): 76 s on 16 vCPUs (AMD EPYC).", "r²SCAN single points at the full cutoff, on the fine mesh with a search for lower electronic states, and on the coarse mesh, in our DFT code (192 atoms): 765 s on 16 vCPUs (AMD EPYC).", "single points in PBEsol, RPBE, optB86b-vdW, in our DFT code (192 atoms): 139 s on 8 vCPUs (AMD EPYC).", "relaxations of a reference crystal or molecule in each functional, in our DFT code, 8 runs (1 to 36 atoms): 6 to 37 s each on 8 vCPUs (AMD EPYC).", "a search for forms and paths with the learned potential PET-OMat-S 1.0, which only proposes structures (193 atoms): 2,234 s on 8 vCPUs (AMD EPYC).", "a stretch of the search for the lowest path, which is many r²SCAN relaxations and elastic bands, in our DFT code (193 atoms): 396 s on one H100.", "r²SCAN single points at the full cutoff, on the fine mesh with a search for lower electronic states, and on the coarse mesh, in our DFT code, 6 runs (193 atoms): 33 to 43 s each on one H100.", "single points in PBEsol, RPBE, optB86b-vdW, in our DFT code (193 atoms): 34 s on one H100."]}